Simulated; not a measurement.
{"series": "Guests on sites of Sc at the coherent twin boundary on (1 1 1) in L1₂ Al3Sc", "what_changes": "the guest", "about": "These values are gathered from the members' own records, and the series may have further members that aren't given here. A pair of members is compared in the methods that have both. The methods disagree on it if two put it in opposite orders, each by more than any stated margin, and it's otherwise too close to tell if one is within that margin. Signs are counted likewise. A percentage is null where the mean size is within the margin. Agreement between methods doesn't show that they're right.", "quantities": [{"quantity": "the segregation energy on the site nearest the fault's middle, in eV", "methods_and_checks": ["Each energy is against a site far from the fault, and is negative where the fault binds the guest. r²SCAN relaxed a member in VASP 6.6.1, with plane waves and PAW, and any other functional is a single point on that structure, scaled to its own volume but for HSE06 and TASK. These segregation energies haven't been checked against measurements. Any checks and tests that are quoted were made in another program, our DFT code, on like cells. On six nonmagnetic solutes in metals, the two programs' segregation energies differed on average by 0.005 eV (6%) in r²SCAN, and 0.006 (9%) in PBEsol and RPBE."], "members": [{"member": "a vacancy of Sc", "note": "The two farthest sites differ by 0.031 eV, or 25% of the largest energy near the fault, so the reference is that uncertain.", "r2SCAN": -0.098, "PBEsol": -0.09, "RPBE": -0.083}, {"member": "Mg on a site of Sc", "r2SCAN": -0.129, "PBEsol": -0.105, "RPBE": -0.098}, {"member": "Al on a site of Sc", "r2SCAN": -0.156, "PBEsol": -0.118, "RPBE": -0.106}, {"member": "Si on a site of Sc", "note": "The two farthest sites differ by 0.029 eV, or 17% of the largest energy near the fault, so the reference is that uncertain.", "r2SCAN": -0.173, "PBEsol": -0.152, "RPBE": -0.127}, {"member": "Ni on a site of Sc", "note": "The two farthest sites differ by 0.034 eV, or 17% of the largest energy near the fault, so the reference is that uncertain. The guest lies 0.75 Å off its site at the reference, and not every direction was tried at each site. ", "r2SCAN": -0.158, "PBEsol": -0.12, "RPBE": -0.107}, {"member": "Cu on a site of Sc", "note": "The two farthest sites differ by 0.039 eV, or 21% of the largest energy near the fault, so the reference is that uncertain.", "r2SCAN": -0.168, "PBEsol": -0.135, "RPBE": -0.117}, {"member": "Ga on a site of Sc", "r2SCAN": -0.138, "PBEsol": -0.11, "RPBE": -0.092}, {"member": "Ge on a site of Sc", "note": "The two farthest sites differ by 0.032 eV, or 19% of the largest energy near the fault, so the reference is that uncertain.", "r2SCAN": -0.169, "PBEsol": -0.145, "RPBE": -0.126}, {"member": "Nb on a site of Sc", "note": "The two farthest sites differ by 0.054 eV, or 47% of the largest energy near the fault, so the reference is that uncertain.", "r2SCAN": 0.114, "PBEsol": 0.092, "RPBE": 0.084}, {"member": "Mo on a site of Sc", "note": "The two farthest sites differ by 0.073 eV, or 68% of the largest energy near the fault, so the reference is that uncertain.", "r2SCAN": 0.023, "PBEsol": 0.018, "RPBE": 0.004}, {"member": "Ru on a site of Sc", "note": "The two farthest sites differ by 0.036 eV, or 15% of the largest energy near the fault, so the reference is that uncertain. The guest lies 0.48 Å off its site at the reference, and not every direction was tried at each site. ", "r2SCAN": -0.068, "PBEsol": -0.049, "RPBE": -0.033}, {"member": "Pd on a site of Sc", "note": "The two farthest sites differ by 0.054 eV, or 26% of the largest energy near the fault, so the reference is that uncertain. The guest lies 0.6 Å off its site at the reference, and not every direction was tried at each site. ", "r2SCAN": -0.087, "PBEsol": -0.062, "RPBE": -0.054}, {"member": "Ta on a site of Sc", "note": "The two farthest sites differ by 0.045 eV, or 45% of the largest energy near the fault, so the reference is that uncertain.", "r2SCAN": 0.1, "PBEsol": 0.085, "RPBE": 0.077}, {"member": "W on a site of Sc", "note": "The two farthest sites differ by 0.071 eV, or 69% of the largest energy near the fault, so the reference is that uncertain.", "r2SCAN": 0.043, "PBEsol": 0.04, "RPBE": 0.025}], "agreement": {"margin": 0.01, "all methods": {"on_each_member's_sign": {"agree": 13, "disagree": 0, "too_close_to_tell": 1}, "on_each_pair's_order": {"agree": 79, "disagree": 0, "too_close_to_tell": 12}}, "PBEsol against r2SCAN": {"on_each_member's_sign": {"agree": 14, "disagree": 0}, "on_each_pair's_order": {"agree": 82, "disagree": 0, "too_close_to_tell": 9}, "mean_difference": 0.0152, "mean_absolute_difference_as_percent_of_the_mean_size": 18.7, "mean_absolute_difference_in_changes_between_members_as_percent_of_their_mean_size": 19.3}, "RPBE against r2SCAN": {"on_each_member's_sign": {"agree": 13, "disagree": 0, "too_close_to_tell": 1}, "on_each_pair's_order": {"agree": 81, "disagree": 0, "too_close_to_tell": 10}, "mean_difference": 0.0222, "mean_absolute_difference_as_percent_of_the_mean_size": 30.2, "mean_absolute_difference_in_changes_between_members_as_percent_of_their_mean_size": 29.9}}}, {"quantity": "the segregation energy on the next site, 2.3 Å from the fault's middle, in eV", "methods_and_checks": ["Each energy is against a site far from the fault, and is negative where the fault binds the guest. r²SCAN relaxed a member in VASP 6.6.1, with plane waves and PAW, and any other functional is a single point on that structure, scaled to its own volume but for HSE06 and TASK. These segregation energies haven't been checked against measurements. Any checks and tests that are quoted were made in another program, our DFT code, on like cells. On six nonmagnetic solutes in metals, the two programs' segregation energies differed on average by 0.005 eV (6%) in r²SCAN, and 0.006 (9%) in PBEsol and RPBE."], "members": [{"member": "a vacancy of Sc", "note": "The two farthest sites differ by 0.031 eV, or 25% of the largest energy near the fault, so the reference is that uncertain.", "r2SCAN": -0.123, "PBEsol": -0.145, "RPBE": -0.122}, {"member": "Mg on a site of Sc", "r2SCAN": -0.095, "PBEsol": -0.112, "RPBE": -0.1}, {"member": "Al on a site of Sc", "r2SCAN": -0.156, "PBEsol": -0.169, "RPBE": -0.148}, {"member": "Si on a site of Sc", "note": "The two farthest sites differ by 0.029 eV, or 17% of the largest energy near the fault, so the reference is that uncertain.", "r2SCAN": -0.162, "PBEsol": -0.164, "RPBE": -0.152}, {"member": "Ni on a site of Sc", "note": "The two farthest sites differ by 0.034 eV, or 17% of the largest energy near the fault, so the reference is that uncertain. The guest lies 0.75 Å off its site at the reference, and not every direction was tried at each site. ", "r2SCAN": -0.197, "PBEsol": -0.222, "RPBE": -0.193}, {"member": "Cu on a site of Sc", "note": "The two farthest sites differ by 0.039 eV, or 21% of the largest energy near the fault, so the reference is that uncertain.", "r2SCAN": -0.187, "PBEsol": -0.213, "RPBE": -0.186}, {"member": "Ga on a site of Sc", "r2SCAN": -0.171, "PBEsol": -0.183, "RPBE": -0.159}, {"member": "Ge on a site of Sc", "note": "The two farthest sites differ by 0.032 eV, or 19% of the largest energy near the fault, so the reference is that uncertain.", "r2SCAN": -0.151, "PBEsol": -0.162, "RPBE": -0.139}, {"member": "Nb on a site of Sc", "note": "The two farthest sites differ by 0.054 eV, or 47% of the largest energy near the fault, so the reference is that uncertain.", "r2SCAN": 0.007, "PBEsol": 0.0, "RPBE": 0.005}, {"member": "Mo on a site of Sc", "note": "The two farthest sites differ by 0.073 eV, or 68% of the largest energy near the fault, so the reference is that uncertain.", "r2SCAN": -0.107, "PBEsol": -0.107, "RPBE": -0.101}, {"member": "Ru on a site of Sc", "note": "The two farthest sites differ by 0.036 eV, or 15% of the largest energy near the fault, so the reference is that uncertain. The guest lies 0.48 Å off its site at the reference, and not every direction was tried at each site. ", "r2SCAN": -0.246, "PBEsol": -0.262, "RPBE": -0.231}, {"member": "Pd on a site of Sc", "note": "The two farthest sites differ by 0.054 eV, or 26% of the largest energy near the fault, so the reference is that uncertain. The guest lies 0.6 Å off its site at the reference, and not every direction was tried at each site. ", "r2SCAN": -0.21, "PBEsol": -0.235, "RPBE": -0.202}, {"member": "Ta on a site of Sc", "note": "The two farthest sites differ by 0.045 eV, or 45% of the largest energy near the fault, so the reference is that uncertain.", "r2SCAN": 0.015, "PBEsol": 0.004, "RPBE": 0.008}, {"member": "W on a site of Sc", "note": "The two farthest sites differ by 0.071 eV, or 69% of the largest energy near the fault, so the reference is that uncertain.", "r2SCAN": -0.103, "PBEsol": -0.104, "RPBE": -0.101}], "agreement": {"margin": 0.01, "all methods": {"on_each_member's_sign": {"agree": 12, "disagree": 0, "too_close_to_tell": 2}, "on_each_pair's_order": {"agree": 81, "disagree": 0, "too_close_to_tell": 10}}, "PBEsol against r2SCAN": {"on_each_member's_sign": {"agree": 12, "disagree": 0, "too_close_to_tell": 2}, "on_each_pair's_order": {"agree": 82, "disagree": 0, "too_close_to_tell": 9}, "mean_difference": -0.0134, "mean_absolute_difference_as_percent_of_the_mean_size": 9.7, "mean_absolute_difference_in_changes_between_members_as_percent_of_their_mean_size": 12.4}, "RPBE against r2SCAN": {"on_each_member's_sign": {"agree": 12, "disagree": 0, "too_close_to_tell": 2}, "on_each_pair's_order": {"agree": 82, "disagree": 0, "too_close_to_tell": 9}, "mean_difference": 0.00464, "mean_absolute_difference_as_percent_of_the_mean_size": 4.8, "mean_absolute_difference_in_changes_between_members_as_percent_of_their_mean_size": 9.3}}}]}